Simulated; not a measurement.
{"film": "amorphous InGaZnO₄ (cooled at 270 K/ps)", "defect": "an oxygen vacancy", "series": "Oxygen vacancies in amorphous InGaZnO₄ (cooled at 270 K/ps), from site to site", "method": "Plane-wave PAW DFT in our DFT code, at the one k-point (¼, ¼, ¼) and at the film's own fixed lattice. r²SCAN found the structures, with the middle of a smooth cutoff at 330 eV in the searches and then at 540 eV. HSE06, DD-PBE0 and HISS are single points at those structures, at 510 eV. DD-PBE0 has 1/ε∞ = 0.279 of exact exchange, by the film's calculated ε∞, and HISS is a double range-separated hybrid. An even number of electrons was relaxed without spin, and then tested for a lower magnetic state in r²SCAN, but in the hybrids only at saddles with a narrow gap. \"HSE06, relaxed\" is no single point, but has each structure converged again in HSE06. At each charge DFT relaxed starting structures about the site, and for a full shell that stayed there a learned potential proposed more. The lowest form at the site was taken, which needn't be the lowest in the cell. Where hops were searched, it then settled, step by step, into any lower minimum that it reaches with its electrons kept, either over less than 0.2 eV or, if that minimum is no hop away, by a way no higher than its lowest hop. Values are for the settled form unless they say otherwise. A vacancy lies at that O site of the perfect film which is left over when all O are matched to those by the least movement, so it can move while trapped electrons stay on some of the same metals. An ionised one often settles at another site, and its main level then includes that move. Annealing, which wasn't done, would let an ionised one find lower sites and the glass close up further about it, and so raise its levels. A hop moves an O or H by over 1.5 Å to another site, or changes what an H is bonded to. It keeps any trapped electrons at every minimum and saddle on its way, and in r²SCAN has a barrier back of at least 0.15 eV. Its barrier is r²SCAN's highest saddle over the start, with no zero-point energy or correction for images. Where it has several, those within 0.1 eV of that one were tested too, and some lower ones, as where its prefactor is large. Its rate adds the waiting time over any of them that lengthens the wait by a quarter or more in some method. An untested one may still be the slowest. A rate is along that one way, and counts no time in any minimum but the start. A hop's end may fall further. A single hop may be undone, so these aren't the activation energies of diffusion. Climbing-image nudged elastic bands (NEBs) ran towards the likeliest neighbouring minima. A saddle was sought at each hump, and any that converged was relaxed down both sides, until saddles, or NEBs with no hump, joined the two ends, or a few rounds had run. The lowest hops found are given, with each sort of end in turn. Rates are from harmonic transition-state theory with quantum modes and no thermal expansion, times Skodje and Truhlar's tunnelling factor for a parabolic barrier. A prefactor is one saddle's rate divided by exp(−barrier/kT), so it includes the zero-point energy, which the barrier leaves out. Every method's rate has r²SCAN's prefactor, in which any other mode within 15 cm⁻¹ of zero counts as 15. The modes are the whole cell's, at the lower cutoff. Structures and charges are r²SCAN's. In, Ga and Zn count as bonded to O within 2.65, 2.35 and 2.5 Å, and to H within 2.45, 2.2 and 2.25. A bond to O is broken or made if it passes that by 0.15 Å on both sides. Coordinates are in Å from the O, the vacant site, the H or the middle of two H.", "film's_making": "The film is modelled by 8 cubic, periodic and stoichiometric cells of 168 atoms, with no surface and no hydrogen of their own. A learned potential cooled each from a melt, at 270 K/ps from 1,900 to 700 K, at no pressure. r²SCAN relaxed the cells to zero pressure, though a cube keeps a shear stress of about 1 GPa, and aged them: it put a vacancy (neutral, and +2) or a proton at each O, or a hydride beside each metal atom, relaxed, undid that and relaxed again, and kept any form that was over 0.04 eV lower with no O–O or metal–metal bond. A wider search can still find lower ones. A sputtered or ALD film isn't made so, and its structure may differ.", "known_errors": "At 34 sites r²SCAN's search was repeated with twice the effort and another seed. Of their 50 lowest barriers, 37 stayed within 0.05 eV. The rest moved by a median of 24%, and three several-fold, mostly as the defect began in another form. At the full cutoff and with opposite finite differences, 12 hops' r²SCAN prefactors moved by 0.08 of a decade (root mean square; 20%), but the harmonic approximation itself wasn't tested. Converged again in cells eight times as large, in r²SCAN at the lower cutoff, 61 barriers moved by 0.10 eV (root mean square; 12% of their mean), and most where the defect rearranges the film widely. Nine more had saddles whose filled level lay over r²SCAN's conduction edge or within 0.3 eV of it, and at least four of those ionised. Even with their electrons kept at the defect, the nine fell by 25% on average (17% in HSE06 at those structures), and two by over 75%. At the same structures, 31 r²SCAN barriers differed in VASP by 0.05 eV (root mean square; 6%). Against the RPA at the same structures, 36 barriers of defects with H were on average 12% lower in r²SCAN, and 7 to 8% in HSE06 and DD-PBE0, while HISS's scattered by 12%. For 24 of bare vacancies, the root mean square difference was 5% in HSE06 and DD-PBE0, 10% in r²SCAN and 14% in HISS. ", "lab_check": "We found no measured barrier or rate that is known to be this defect's, so these values are unchecked. Models of films' anneals and transistors' drift that were built on like calculations have missed their tests against measurements.", "cell": {"atoms": "In24 Ga24 Zn24 O96", "side_Å": 12.9, "film's_density_g/cm³": 5.75}, "site": "cell 7, site 73 (In2Ga2), an O that was chosen at random, apart from its cell's others", "charges": [{"charge": "+2", "start": {"vacant_O_site_in_the_perfect_film,_which_isn't_the_chosen_one": {"its_metals_(and_how_many_O_each_has)": "Ga at 1.83 Å (4 O), Zn at 1.97 Å (4 O), Zn at 2.02 Å (4 O)", "Bader_charge_e": -1.29, "electron's_potential_energy_over_the_mean_at_O_eV": 0.41}}, "search": "32 relaxations at neighbouring places, 80 NEBs and 87 saddles, after pooling with another search in this cell", "hops": [{"hop": "the vacancy moves", "saddles_on_the_way": 4, "at_the_highest": "a rearrangement on the way", "film's_change": {"furthest_move": "O by 1.96 Å", "move_over_0.5_Å": "7 O, 2 Ga and 2 Zn", "bonds_broken": "1 In–O, 4 Ga–O and 4 Zn–O", "bonds_made": "1 In–O, 2 Ga–O and 4 Zn–O"}, "saddle": {"its_unstable_mode_moves_most": "O", "moving_O's_metals": "Ga at 1.89 Å (5 O), In at 2.16 Å (6 O), Ga at 2.35 Å (5 O)", "atoms_within_3.5_Å_of_the_moving_O_xyz": "O 0.00 0.00 0.00; Ga 0.17 1.80 -0.53; In -1.90 -0.75 0.70; Ga 1.25 -1.50 1.31; Ga -0.58 -0.66 -2.24; O -0.40 -2.25 1.16; O -0.12 1.17 -2.37; O -0.55 2.52 1.06; O -1.87 -1.69 -1.33; O 2.75 -0.33 0.99; O 1.92 2.44 -0.46; O 1.03 -1.53 -2.54; In -0.86 1.60 2.84; O -2.31 0.24 2.49; Ga 2.91 1.59 0.88", "imaginary_wavenumber_cm⁻¹": 129}, "end": {"metals_about_the_emptied_site": "In2Ga2"}, "end_over_the_start_eV": {"r²SCAN": 0.65, "HSE06": 0.57, "DD-PBE0": 0.55, "HISS": 0.38, "HSE06, relaxed": 0.58}, "barrier_eV": {"r²SCAN": 0.85, "HSE06": 0.79, "DD-PBE0": 0.78, "HISS": 0.67, "HSE06, relaxed": 0.8}, "barrier's_range_across_methods": {"eV": 0.18, "percent_of_their_mean": 24}, "zero-point_change_eV": 0.07, "rates": {"100 °C": {"prefactor_THz": 0.14, "log10_of_the_rate_per_second": {"r²SCAN": -0.4, "HSE06": 0.4, "DD-PBE0": 0.6, "HISS": 2.1, "HSE06, relaxed": 0.4}, "range_in_decades": 2.5}, "250 °C": {"prefactor_THz": 0.2, "log10_of_the_rate_per_second": {"r²SCAN": 3.1, "HSE06": 3.6, "DD-PBE0": 3.8, "HISS": 4.8, "HSE06, relaxed": 3.6}, "range_in_decades": 1.8}, "400 °C": {"prefactor_THz": 0.23, "log10_of_the_rate_per_second": {"r²SCAN": 5.0, "HSE06": 5.4, "DD-PBE0": 5.5, "HISS": 6.4, "HSE06, relaxed": 5.4}, "range_in_decades": 1.4}}}, {"hop": "the vacancy moves", "saddles_on_the_way": 7, "at_the_highest": "a rearrangement on the way", "film's_change": {"furthest_move": "O by 3.44 Å", "move_over_0.5_Å": "8 O, 1 Ga, 5 Zn and 2 In", "bonds_broken": "1 In–O, 4 Ga–O and 6 Zn–O", "bonds_made": "2 In–O, 1 Ga–O and 5 Zn–O"}, "saddle": {"its_unstable_mode_moves_most": "O", "moving_O's_metals": "Ga at 1.85 Å (5 O), Zn at 1.99 Å (5 O)", "atoms_within_3.5_Å_of_the_moving_O_xyz": "O 0.00 0.00 0.00; Ga 0.42 -0.20 1.79; Zn -1.10 -1.66 0.00; Zn -0.59 2.46 -0.71; O -1.49 -1.22 1.86; O 2.37 -0.41 1.38; O -1.39 -1.48 -1.98; O 1.18 2.43 -1.33; Ga 2.63 -1.47 -0.11; O 0.17 1.40 2.70; Ga 0.38 -1.75 -2.57; O 1.58 -2.41 -1.38", "imaginary_wavenumber_cm⁻¹": 123}, "end": {"metals_about_the_emptied_site": "Ga2Zn"}, "end_over_the_start_eV": {"r²SCAN": 0.32, "HSE06": 0.34, "DD-PBE0": 0.34, "HISS": 0.3, "HSE06, relaxed": 0.33}, "barrier_eV": {"r²SCAN": 2.06, "HSE06": 1.99, "DD-PBE0": 1.98, "HISS": 1.84, "HSE06, relaxed": 1.98}, "barrier's_range_across_methods": {"eV": 0.22, "percent_of_their_mean": 11}, "zero-point_change_eV": 0.08, "other_saddles_that_slow_it": [{"over_r²SCAN's_highest_eV": {"r²SCAN": -0.07, "HSE06": 0.04, "DD-PBE0": 0.06, "HISS": 0.16}, "imaginary_wavenumber_cm⁻¹": 134, "zero-point_change_eV": 0.03, "prefactor_THz": {"100 °C": 7.5, "250 °C": 10.0, "400 °C": 12.0}}], "rates": {"100 °C": {"prefactor_THz": 1.8, "log10_of_the_rate_per_second": {"r²SCAN": -15.6, "HSE06": -14.8, "DD-PBE0": -14.9, "HISS": -14.2, "HSE06, relaxed": -14.7}, "range_in_decades": 1.4}, "250 °C": {"prefactor_THz": 3.1, "log10_of_the_rate_per_second": {"r²SCAN": -7.4, "HSE06": -6.9, "DD-PBE0": -6.9, "HISS": -6.3, "HSE06, relaxed": -6.8}, "range_in_decades": 1.1}, "400 °C": {"prefactor_THz": 3.8, "log10_of_the_rate_per_second": {"r²SCAN": -2.9, "HSE06": -2.5, "DD-PBE0": -2.5, "HISS": -2.0, "HSE06, relaxed": -2.4}, "range_in_decades": 0.9}}, "notes": ["Its rates count the other saddle given too, while the barrier and the prefactor beside them are those of r²SCAN's highest alone. A height over it is from single points at both saddles, as the search left them, with spin tested only at a narrow gap. Relaxed HSE06 takes HSE06's."]}, {"hop": "the vacancy moves", "saddles_on_the_way": 4, "at_the_highest": "a rearrangement on the way", "film's_change": {"furthest_move": "O by 3.10 Å", "move_over_0.5_Å": "10 O, 2 Ga, 4 Zn and 2 In", "bonds_broken": "3 In–O, 3 Ga–O and 6 Zn–O", "bonds_made": "3 In–O, 2 Ga–O and 4 Zn–O"}, "saddle": {"its_unstable_mode_moves_most": "O", "moving_O's_metals": "Zn at 1.90 Å (4 O), Zn at 1.95 Å (4 O), Zn at 2.01 Å (4 O)", "atoms_within_3.5_Å_of_the_moving_O_xyz": "O 0.00 0.00 0.00; Zn -1.43 -0.44 1.17; Zn 0.54 -1.88 -0.09; Zn 0.77 1.76 -0.59; O -1.36 1.22 2.20; O 2.38 -1.60 0.29; O 0.39 -2.06 -2.05; Ga -0.66 -0.71 -2.79; Ga 0.39 1.83 2.34; O -2.83 -1.15 -0.05; O -1.95 0.67 -2.30; O 2.63 1.46 -1.04; O 0.67 3.02 0.98; Ga 2.60 -0.70 1.87; O 1.94 0.88 2.51; O -0.71 -3.41 0.14", "imaginary_wavenumber_cm⁻¹": 74}, "end": {"metals_about_the_emptied_site": "InGaZn2"}, "end_over_the_start_eV": {"r²SCAN": 1.74, "HSE06": 1.78, "DD-PBE0": 1.79, "HISS": 1.67, "HSE06, relaxed": 1.78}, "barrier_eV": {"r²SCAN": 2.57, "HSE06": 2.62, "DD-PBE0": 2.63, "HISS": 2.53, "HSE06, relaxed": 2.62}, "barrier's_range_across_methods": {"eV": 0.1, "percent_of_their_mean": 4}, "zero-point_change_eV": 0.07, "rates": {"100 °C": {"prefactor_THz": 0.3, "log10_of_the_rate_per_second": {"r²SCAN": -23.3, "HSE06": -23.9, "DD-PBE0": -24.1, "HISS": -22.7, "HSE06, relaxed": -23.9}, "range_in_decades": 1.4}, "250 °C": {"prefactor_THz": 0.47, "log10_of_the_rate_per_second": {"r²SCAN": -13.1, "HSE06": -13.6, "DD-PBE0": -13.7, "HISS": -12.7, "HSE06, relaxed": -13.6}, "range_in_decades": 1.0}, "400 °C": {"prefactor_THz": 0.58, "log10_of_the_rate_per_second": {"r²SCAN": -7.5, "HSE06": -7.9, "DD-PBE0": -8.0, "HISS": -7.2, "HSE06, relaxed": -7.9}, "range_in_decades": 0.8}}}]}, {"charge": "0", "start": {"vacant_O_site_in_the_perfect_film,_which_isn't_the_chosen_one": {"its_metals_(and_how_many_O_each_has)": "Ga at 2.00 Å (5 O), In at 2.04 Å (4 O), In at 2.15 Å (6 O)", "Bader_charge_e": -1.29, "electron's_potential_energy_over_the_mean_at_O_eV": 0.39}, "trapped_electrons": {"of_the_highest_filled_level": "In with 3 O has 28% (and gains 0.79 e), In with 5 O has 11% (and gains 0.29 e)", "closest_of_those_metals": "In–In at 3.08 Å, against 3.53 in the perfect film"}}, "search": "21 relaxations at neighbouring places, 20 NEBs and 21 saddles", "ionising": "It can give electrons to the conduction band. In r²SCAN the lowest such way found has its top 0.84 eV over the start. That is only an upper bound, and has no rate, since the band lies well over its true edge at this k-point. That way is lower than any hop that was found at this charge, so in r²SCAN it would probably ionise first.", "hops": [{"hop": "the vacancy moves", "saddles_on_the_way": 1, "film's_change": {"furthest_move": "O by 2.67 Å", "move_over_0.5_Å": "1 O", "bonds_broken": "1 In–O and 1 Ga–O", "bonds_made": "2 In–O"}, "saddle": {"its_unstable_mode_moves_most": "O", "moving_O's_metals": "Ga at 1.91 Å (4 O), Ga at 1.97 Å (4 O), In at 2.22 Å (4 O)", "atoms_within_3.5_Å_of_the_moving_O_xyz": "O 0.00 0.00 0.00; Ga -0.52 -0.24 -1.83; Ga 1.89 -0.57 -0.05; In -1.18 -0.69 1.74; O 1.48 -2.37 -0.57; O 2.21 -0.49 1.75; O -1.80 -1.60 -1.61; O -1.83 1.09 -2.14; O 2.13 2.19 0.30; In -2.13 2.26 -0.28; O -0.05 3.11 -1.00; Ga 0.61 3.23 0.87", "imaginary_wavenumber_cm⁻¹": 67}, "end": {"trapped_electrons": {"of_the_highest_filled_level": "Ga with 3 O has 19% (and gains 0.62 e), Ga with 4 O has 17% (and gains 0.55 e)", "closest_of_those_metals": "Ga–Ga at 2.63 Å, against 3.04 in the perfect film"}, "metals_about_the_emptied_site": "InGa2"}, "end_over_the_start_eV": {"r²SCAN": 1.17, "HSE06": 1.21, "DD-PBE0": 1.23, "HISS": 1.3}, "barrier_eV": {"r²SCAN": 1.63, "HSE06": 1.86, "DD-PBE0": 2.01, "HISS": 2.35}, "barrier's_range_across_methods": {"eV": 0.72, "percent_of_their_mean": 37}, "zero-point_change_eV": -0.07, "rates": {"100 °C": {"prefactor_THz": 110.0, "log10_of_the_rate_per_second": {"DD-PBE0": -13.1}}, "250 °C": {"prefactor_THz": 80.0, "log10_of_the_rate_per_second": {"DD-PBE0": -5.4}}, "400 °C": {"prefactor_THz": 71.0, "log10_of_the_rate_per_second": {"DD-PBE0": -1.2}}}, "notes": ["At the saddle, in r²SCAN, HSE06, HISS and relaxed HSE06, the highest filled level lies over the conduction edge or within 0.3 eV of it, so in a larger cell the band may take its electrons."]}], "notes": ["At the start, relaxing in HSE06 led to another structure, with a move of 0.6 Å, so that has no value."]}], "note_on_the_runs": "A run of rough relaxations has up to four, with the time of all and the steps of the longest.", "run_times": ["rough r²SCAN relaxations of a search, in our DFT code, 20 runs (167 atoms): 89 to 482 s each on 8 vCPUs (AMD EPYC, Intel Xeon).", "rough r²SCAN bands, with their saddles and descents, in our DFT code, 100 runs (167 atoms): 104 to 1,977 s each on 8 vCPUs (AMD EPYC, AMD EPYC 9755, Intel Xeon).", "a rough r²SCAN saddle and its descents, in our DFT code, 2 runs (167 atoms): 400 to 1,556 s each on 4 vCPUs (AMD EPYC, Intel Xeon).", "r²SCAN saddle search and single point, in our DFT code, 4 runs (167 atoms): 230 to 386 s each on 8 vCPUs (AMD EPYC, AMD EPYC 9755).", "single points in HSE06, DD-PBE0, HISS, with the search for lower states, in our DFT code (167 atoms): 43 s on one H100.", "HSE06 saddle search and single point, in our DFT code (167 atoms): 28 s on one H100.", "r²SCAN relaxation and single point, in our DFT code, 5 runs (167 atoms): 219 to 292 s each on 8 vCPUs (AMD EPYC).", "single points in HSE06, DD-PBE0, HISS, with the search for lower states, in our DFT code, 7 runs (167 atoms): 37 to 100 s each on one H200.", "HSE06 relaxation and single point, in our DFT code, 4 runs (167 atoms): 20 to 22 s each on one H200.", "the whole cell's rough r²SCAN force constants, by finite differences, in our DFT code, 6 runs (167 atoms): 165 to 206 s each on one H100.", "HSE06 saddle search and single point, in our DFT code, 3 runs (167 atoms): 26 to 33 s each on one H200.", "the whole cell's rough r²SCAN force constants, by finite differences, in our DFT code, 4 runs (167 atoms): 155 to 201 s each on one H200.", "single points in r²SCAN, HSE06, DD-PBE0, HISS, with the search for lower states, in our DFT code, 6 runs (167 atoms): 40 to 53 s each on one H100."]}